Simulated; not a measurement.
{"series": "Pairs of Ga on a site of Si with a defect between the sites in 4H-SiC, at the charge -2", "what_changes": "the partner", "about": "These values are gathered from the members' own records, and the series may have further members that aren't given here. A pair of members is compared in the methods that have both. The methods disagree on it if two put it in opposite orders, each by more than any stated margin, and it's otherwise too close to tell if one is within that margin. Signs are counted likewise. A percentage is null where the mean size is within the margin. Agreement between methods doesn't show that they're right.", "quantities": [{"quantity": "the relaxation volume with the Fermi level tied to the valence band's edge, in Å³", "methods_and_checks": ["Plane-wave PAW DFT, from supercells' stresses, with each method on its own lattice. Against measurements, and as a share of their mean size, HSE06 missed the volumes of 12 dopants in Si, Ge, GaAs and diamond by 20% on average, the pressure shifts of 16 levels in Si, Ge, GaAs and InP by 19%, and the traceless dipoles of 6 defects in Si and diamond by 26%, with every clear sign right. Most of those levels' shifts are largely the band's own. No other host was checked, and so no oxide or nitride."], "members": [{"member": "an interstitial F", "note": "In the search this pair lay above its separated parts at every Fermi level, so it isn't bound, and would last only while they can't move.", "HSE06": 13.5, "DD-r²SCAN": 13.5, "r²SCAN": 13.6}, {"member": "an interstitial H", "note": "In the search this pair lay above its separated parts at every Fermi level, so it isn't bound, and would last only while they can't move.", "HSE06": 7.5, "DD-r²SCAN": 7.5, "r²SCAN": 7.4}], "agreement": {"margin": 0.7, "all methods": {"on_each_member's_sign": {"agree": 2, "disagree": 0}, "on_each_pair's_order": {"agree": 1, "disagree": 0}}, "DD-r²SCAN against HSE06": {"on_each_member's_sign": {"agree": 2, "disagree": 0}, "on_each_pair's_order": {"agree": 1, "disagree": 0}, "mean_difference": 0.0, "mean_absolute_difference_as_percent_of_the_mean_size": 0.0, "mean_absolute_difference_in_changes_between_members_as_percent_of_their_mean_size": 0.0}, "r²SCAN against HSE06": {"on_each_member's_sign": {"agree": 2, "disagree": 0}, "on_each_pair's_order": {"agree": 1, "disagree": 0}, "mean_difference": 0.0, "mean_absolute_difference_as_percent_of_the_mean_size": 1.0, "mean_absolute_difference_in_changes_between_members_as_percent_of_their_mean_size": 3.3}}}]}